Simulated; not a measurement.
{"formula": "Ca4Pd5As5", "space_group": "Cmcm", "property": "orbital make-up of the electronic states", "method": {"name": "r²SCAN, with Löwdin's projections of the states", "program": "our DFT code", "known_error": "In our tests on 61 crystals, our DFT code and VASP agreed within 0.05 eV on a centre and 1 point on a share nine times in ten, but another choice of orbitals often changes a share by 10 to 60% of itself, and typically moves a centre by 0.1 eV, or by 0.3 for an early metal's d and 0.7 for a metal's p."}, "notes": ["Our DFT code projects the states on free atoms' orbitals, made orthogonal by Löwdin's method, and our own script averages over energy, so counts and shares are approximate.", "A shell's centre is the mean energy of the middle 80% of its filled states, over all its element's atoms, and its marks are the means around their 10% and 90% points. Its count includes its share of the bonds, so a formally empty shell has one too.", "Energies are from the Fermi level, and states are counted down to −12 eV, or −17 for As 4s and As 4p. A shell may have gaps between its marks, so its centre is a mean and needn't be a level. Weight in a distant band can pull a mark far out, and the centre too.", "Densities of states are of both spins, and are converged to about 5%, except beside narrow peaks and in dips. Those at the Fermi level are averaged over about 0.1 eV, so beside a steep edge they take in its tail.", "The rest of the states lies in shells that aren't named, such as most elements' outer s, or in no orbital, as between the atoms. Most metals' empty p shells aren't projected on, so their neighbours' counts and shares take in part of that weight.", "The empty d shell of Ca is projected on for the shares, and not for the counts.", "The d shell of Ca is wide enough to take in part of the neighbours' states, so its weight at the Fermi level can be too high."], "values": {"filled_shells": {"Pd 4d": {"electrons_per_atom": 9.4, "centre_eV": -3.18, "lower_mark_eV": -4.9, "upper_mark_eV": -1.5}, "As 4s": {"electrons_per_atom": 1.7, "centre_eV": -11.39, "lower_mark_eV": -12.8, "upper_mark_eV": -6.2}, "As 4p": {"electrons_per_atom": 4.1, "centre_eV": -3.32, "lower_mark_eV": -5.6, "upper_mark_eV": -0.6}}, "states_at_the_fermi_level_per_eV_per_atom": 0.36, "mean_states_per_eV_per_atom_in_ranges_from_the_fermi_level": {"−1.5 to 0 eV": 0.52, "−0.3 to 0 eV": 0.45, "0 to 0.3 eV": 0.36, "0 to 1.5 eV": 0.27}, "shares_at_the_fermi_level_percent": {"As 4p": 45, "Pd 4d": 29, "Ca 3d": 16, "As 4s": 2, "the rest": 8}, "states_at_the_fermi_level_per_eV_per_atom_of_its_element": {"Ca 3d": 0.21, "Pd 4d": 0.3, "As 4s": 0.017, "As 4p": 0.45}}, "structure": {"cell": {"a": 4.259, "b": 32.435, "c": 8.264}, "sites": [["Ca", "8f", 0, 0.1939, 0.0042], ["Ca", "8f", 0, 0.421, 0.5027], ["Pd", "4a", 0, 0, 0], ["Pd", "4c", 0, 0.12, 0.25], ["Pd", "4c", 0, 0.4999, 0.25], ["Pd", "4c", 0, 0.7336, 0.25], ["Pd", "4c", 0, 0.8792, 0.25], ["As", "4c", 0, 0.0455, 0.25], ["As", "4c", 0, 0.2687, 0.25], ["As", "4c", 0, 0.3449, 0.25], ["As", "4c", 0, 0.6572, 0.25], ["As", "4c", 0, 0.954, 0.25]], "relaxed_in": "r²SCAN", "starting_structure": "a guess, made by putting other elements into another crystal's structure, and relaxing or resizing it with learned potentials"}, "ground_state": {"method": "r²SCAN", "program": "our DFT code", "energy_above_hull_meV_per_atom": 3, "magnetic_order": "none"}, "notes_on_the_results": {"notes": ["Within 1.5 eV of the Fermi level the density of states, per eV and atom and averaged over about 0.1 eV, is highest (0.66) at the lower end of that range. Within 1.5 eV of the Fermi level it is lowest (0.14) at +0.65 eV."]}, "run_times": {"this_property": ["Our DFT code, r²SCAN single point with density of states, 2 runs (28 atoms, 405 k-points, 2,048-point k-mesh for the density of states): 8.2 to 8.6 min each on 16 vCPUs (Intel Xeon).", "Of these, the runs added for the analysis of the shells (methods run: r²SCAN) used 2.2 vCPU-hours.", "Of these, the runs added for the analysis of the Fermi level (methods run: r²SCAN) used 2.3 vCPU-hours.", "A calculation may also rest on runs that weren't added for it."]}}